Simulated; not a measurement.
{"series": "Local modes of C_O–Si_Hf in Hf₀.₅Zr₀.₅O₂ in hafnia's polar orthorhombic form, with Hf and Zr in alternate (001) planes, by charge", "what_changes": "the charge", "about": "These values are gathered from the members' own records, and the series may have further members that aren't given here. A pair of members is compared in the methods that have both. The methods disagree on it if two put it in opposite orders, each by more than any stated margin, and it's otherwise too close to tell if one is within that margin. Signs are counted likewise. A percentage is null where the mean size is within the margin. Agreement between methods doesn't show that they're right.", "quantities": [{"quantity": "the harmonic wavenumber of the highest local vibrational mode of the defect's light atoms and their neighbours, in cm⁻¹", "methods_and_checks": ["Plane-wave PAW DFT in VASP, by finite displacements, in cells of 64 to 224 sites. Each method relaxes the defect itself, on one fixed lattice. A mode counts as local only outside the host's phonon bands, so a defect with none may still vibrate faster than one whose mode lies in a gap between them. Another method's value is for the mode that is highest in r²SCAN, though it may not be that method's own highest. It's r²SCAN's value times their ratio, which may be from a smaller cell or fewer k-points. A small v is a vacancy. For modes of heavier atoms, r²SCAN passed a check against 45 measured lines in semiconductors, with none in an oxide. It found no mode for one. Its harmonic values of the rest were 2.0% off on average and 9% at worst, and its changes between defects in one host were 8% off, with the right sign in 269 of the 270 that were over 3%. HSE06 was about 2% off, and PBEsol and RPBE 3 to 4% too low."], "members": [{"member": "-2", "note": "In r²SCAN it lies 15% above the host's phonon bands. The light atom with the largest share is C (66%), which is nearest to Si at 1.82 Å and Zr at 2.16 Å. Its form may be metastable in r²SCAN.", "r²SCAN": 903.0, "HSE06": 908.0, "PBEsol": 878.0, "RPBE": 891.0}, {"member": "+2", "note": "In r²SCAN it lies 27% above the host's phonon bands. The light atom with the largest share is C (70%), which is nearest to O at 1.44 Å and O at 1.50 Å.", "r²SCAN": 997.0, "HSE06": 1025.0, "PBEsol": 992.0, "RPBE": 985.0}, {"member": "+4", "note": "In r²SCAN it lies 82% above the host's phonon bands. The light atom with the largest share is C (63%), which is nearest to O at 1.28 Å and O at 1.28 Å.", "r²SCAN": 1428.0, "HSE06": 1481.0, "PBEsol": 1409.0, "RPBE": 1405.0}], "agreement": {"margin": 10.0, "all methods": {"on_each_member's_sign": {"agree": 3, "disagree": 0}, "on_each_pair's_order": {"agree": 3, "disagree": 0}}, "HSE06 against r²SCAN": {"on_each_member's_sign": {"agree": 3, "disagree": 0}, "on_each_pair's_order": {"agree": 3, "disagree": 0}, "mean_difference": 28.7, "mean_absolute_difference_as_percent_of_the_mean_size": 2.6, "mean_absolute_difference_in_changes_between_members_as_percent_of_their_mean_size": 9.1}, "PBEsol against r²SCAN": {"on_each_member's_sign": {"agree": 3, "disagree": 0}, "on_each_pair's_order": {"agree": 3, "disagree": 0}, "mean_difference": -16.3, "mean_absolute_difference_as_percent_of_the_mean_size": 1.5, "mean_absolute_difference_in_changes_between_members_as_percent_of_their_mean_size": 3.8}, "RPBE against r²SCAN": {"on_each_member's_sign": {"agree": 3, "disagree": 0}, "on_each_pair's_order": {"agree": 3, "disagree": 0}, "mean_difference": -15.7, "mean_absolute_difference_as_percent_of_the_mean_size": 1.4, "mean_absolute_difference_in_changes_between_members_as_percent_of_their_mean_size": 2.1}}}]}